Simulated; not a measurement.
{"formula": "K4CaSi3O9", "space_group": "Ama2", "property": "Bader charges", "method": {"name": "r²SCAN, with Bader's analysis of the density", "program": "our DFT code", "known_error": "In our tests on over 100 crystals, our DFT code's and VASP's mean charges of an element differed by 0.01 e in the median, and by about 0.3 e at most, in perchlorates, where our DFT code's match a calculation with all the electrons."}, "notes": ["Sites are numbered by element in the order of the structure's list, and are given only where an element's atoms differ by 0.05 e or more.", "A Bader charge is not an oxidation state: in a salt it's usually smaller, and in an alloy it also counts how the atoms share the space.", "Our own script averages the atoms' charges, and gives any maximum of the density on a bond between two like atoms of a non-metal or metalloid to those atoms.", "The remaining notes are on the crystal's structure and ground state.", "The gap in r²SCAN is typically 20 to 30% too narrow, by our tests."], "structure": {"cell": {"a": 10.87, "b": 7.789, "c": 11.782}, "sites": [["K", "4a", 0, 0, 0], ["K", "4a", 0, 0, 0.4275], ["K", "4b", 0.25, 0.0527, 0.643], ["K", "4b", 0.25, 0.2162, 0.9362], ["Ca", "4b", 0.25, 0.4835, 0.6979], ["Si", "4b", 0.25, 0.2776, 0.3981], ["Si", "8c", 0.0324, 0.3052, 0.2213], ["O", "4a", 0, 0, 0.6681], ["O", "4b", 0.25, 0.0714, 0.395], ["O", "4b", 0.25, 0.3654, 0.5208], ["O", "8c", 0.092, 0.2845, 0.7641], ["O", "8c", 0.1125, 0.2056, 0.1289], ["O", "8c", 0.1258, 0.3517, 0.3308]], "relaxed_in": "r²SCAN", "starting_structure": "a guess, made by putting other elements into another crystal's structure, and relaxing or resizing it with learned potentials"}, "values": {"mean_charges_e": {"K": 0.85, "Ca": 1.64, "Si": 3.3, "O": -1.66}, "charges_of_unlike_sites_e": {"O1": -1.7, "O2": -1.64, "O3": -1.63, "O4": -1.64, "O5": -1.63, "O6": -1.71}, "mean_basin_volumes_Å3": {"K": 18.7, "Ca": 12.2, "Si": 2.9, "O": 17.1}}, "ground_state": {"method": "r²SCAN", "program": "our DFT code", "energy_above_hull_meV_per_atom": 0, "magnetic_order": "none"}, "run_times": {"this_property": ["Our DFT code, r²SCAN single point with Bader charges (34 atoms, 96 k-points): 16 s on 16 vCPUs (AMD EPYC)."]}}